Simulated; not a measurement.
{"material": "R-3m KDyS₂(10-14) on Pm-3m CsBr(110)", "family": "junctions of semiconductors and insulators", "design": {"substrate": "CsBr", "film": "KDyS2", "fit": 1}, "method": "One abrupt interface between two stoichiometric slabs in vacuum, at 0 K, with the film strained to the substrate. Indices are on the axes of each space group's standard setting. Each crystal was relaxed beforehand in r²SCAN+rVV10 in VASP. The learned potential PET-MAD ranked its faces and endings, and with D3 chose the arrangement, and but for magnetic metals and some other magnets set the film's thinning and inner displacements and each slab's far face, which DFT holds as they are. r²SCAN+rVV10 in our DFT code (PAW, 480 eV, dipole correction) relaxed up to 6 Å on each side of the interface, and the same atoms of each slab alone, for up to three pairs of endings. The values are those of the pair with the highest work of separation less the cost of its two cuts, which is the potential's less what the bare slabs gain in DFT. Band edges are those of the unstrained bulk crystals in HSE06, plus any spin–orbit shift from r²SCAN in VASP, lined up by the atoms' potentials in each slab's middle, and followed to the interface along any field there.", "check_against_measurements": {"summary": "The valence offsets were compared with published measurements on 103 pairs, whatever face was measured, and the conduction offsets on 40, many of them derived from measured gaps. They were 0.91 and 0.93 eV off (root mean square). Half of the valence offsets were within 0.38 eV, but 19 missed by over 1 eV, and the worst by 3.9 eV. Sorted afterwards, those with a face that is said to be made neutral by a partly filled plane, or with a warning of a field, did no better than predicting no change, and those with a gap of over 6 eV were about 1.2 eV off. The work and the dipole are unchecked. About a fifth of the library was added after this comparison: most of its magnets, ordered alloys and semimetals, every crystal of over 24 atoms, and those with Pr, Nd or a noble gas.", "properties": {"valence offset": {"bar": "missed, with a mean error in a change of 0.92 eV, against a bar of 0.35 and 1.76 for predicting no change", "least_change_taken_as_resolved": "0.95 eV"}, "conduction offset": {"bar": "missed, with a mean error in a change of 0.70 eV, against a bar of 0.35 and 1.42 for predicting no change", "least_change_taken_as_resolved": "0.95 eV"}}}, "known_limit": "Where our DFT code holds a lanthanide's 4f shell in the core, it uses pslibrary's PAW files with an added f projector. That projector was set by agreement with VASP, so a repeat in VASP isn't wholly independent.", "warnings": ["The 4f electrons of Dy are held in the core, as for a trivalent atom, by pslibrary's PAW files with an added f projector that was set by agreement with VASP.", "Nothing tests how far the two crystals would react in time, or whether this interface could be grown. Other faces, endings or oxygen contents can give very different values."], "substrate": {"formula": "CsBr", "space_group": "Pm-3m", "lattice_lengths_A": [4.271, 4.271, 4.271], "face": "(110)", "cells_in_the_ending": 1, "outer_planes_before_relaxing": "CsBr, CsBr at 3.0 Å", "on_the_relaxed_bare_face": "each element's outermost atom lies at a depth of 0.0 Å for Br and 0.0 Å for Cs", "hse06_gap_eV": 5.57, "r2scan_rvv10_gap_without_spin_orbit_coupling_eV": 5.26, "spin_orbit_coupling_included": true, "bare_ionisation_energy_eV": 6.08, "bare_electron_affinity_eV": 0.51}, "film": {"formula": "KDyS2", "space_group": "R-3m", "lattice_lengths_A": [4.018, 4.018, 21.822], "face": "(10-14)", "cells_in_the_ending": 1, "outer_planes_before_relaxing": "KDyS, S at 0.4 Å, KDyS at 3.1 Å", "on_the_relaxed_bare_face": "each element's outermost atom lies at a depth of 0.0 Å for K, 0.0 Å for S and 0.4 Å for Dy", "note": "The lattice lengths are the unstrained crystal's, and the bare levels the strained film's.", "hse06_gap_eV": 3.16, "r2scan_rvv10_gap_without_spin_orbit_coupling_eV": 2.63, "spin_orbit_coupling_included": true, "bare_ionisation_energy_eV": 5.37, "bare_electron_affinity_eV": 2.21}, "fit": "3 cells of KDyS₂(10-14) on 4 of CsBr(110), with [20-2-1] along [001], in 103.2 Å² and 132 atoms; the film is strained by +0.2% and −1.0% in the plane and +0.4% along its normal", "values": {"valence_offset_eV": 1.38, "conduction_offset_eV": -1.03, "work_of_separation_J_per_m2": 0.38, "shortest_distance_across_A": 3.11, "interface_dipole_eV": 0.67, "alignment": "straddling (type I), with the lower conduction edge in KDyS₂ and the higher valence edge in KDyS₂"}, "standard_errors": {}, "definitions": {"valence_offset_eV": "The film's valence edge less the substrate's.", "conduction_offset_eV": "The film's conduction edge less the substrate's.", "work_of_separation_J_per_m2": "The energy to part the interface into two relaxed slabs, with the film still strained.", "shortest_distance_across_A": "The shortest distance between an atom of the substrate and one of the film.", "interface_dipole_eV": "How far joining raises the film's levels against the substrate's, from where a common vacuum level puts them."}, "search": ["the learned potential PET-MAD, with D3's dispersion, relaxed 32 placings, and has a work of separation of 0.37 J/m² for this one", "CsBr ends, before relaxing and in one cell of its face, in CsBr, CsBr at 3.0 Å", "KDyS₂ ends, before relaxing and in one cell of its face, in KDyS, S at 0.4 Å, KDyS at 3.1 Å", "the potential has no spin, and was given Y in place of Dy"], "other_endings": [], "bonding": "shortest distance across 3.11 Å (Dy–Br, the film's atom first); contacts within 1.17 times their covalent radii and 0.7 Å of both atoms' shortest: Dy–Br 1.9 per nm² at 3.11 Å, S–Cs 5.8 per nm² at 3.32–3.88 Å, K–Br 1.9 per nm² at 3.34 Å, K–Cs 1.9 per nm² at 3.89–3.97 Å, Dy–Cs 1.9 per nm² at 4.10–4.20 Å", "structure": {"cell_A": [[8.542, 0.0, 0.0], [0.0, 12.08, 0.0], [0.0, 0.0, 50.4]], "symbols": "Cs Br Cs Br Cs Br Cs Br Cs Br Cs Br Cs Br Cs Br Cs Br Cs Br Cs Br Cs Br Cs Br Cs Br Cs Br Cs Br Cs Br Cs Br Cs Br Cs Br Cs Br Cs Br Cs Br Cs Br S K Dy S S K Dy S S K Dy S S K Dy S S K Dy S S K Dy S S K Dy S S K Dy S S K Dy S S K Dy S S K Dy S S K Dy S S K Dy S S K Dy S S K Dy S S K Dy S S K Dy S S K Dy S S K Dy S S K Dy S S K Dy S", "substrate_atoms": 48, "positions_from_the_learned_potential_A": [[0.0, 3.02, 7.07], [2.13, 6.04, 7.06], [0.01, 0.01, 10.08], [2.13, 3.02, 10.08], [0.0, 3.02, 13.11], [2.14, 0.0, 13.11], [0.0, 0.0, 16.13], [2.14, 3.02, 16.13], [0.0, 3.02, 19.18], [2.15, 0.0, 19.2], [0.04, 0.02, 22.28], [2.2, 2.98, 22.12], [0.0, 9.06, 7.07], [2.13, 12.08, 7.06], [0.01, 6.05, 10.08], [2.13, 9.06, 10.08], [0.0, 9.06, 13.11], [2.14, 6.04, 13.11], [0.0, 6.04, 16.13], [2.14, 9.06, 16.13], [0.01, 9.07, 19.18], [2.16, 6.05, 19.04], [0.09, 6.05, 21.92], [2.19, 9.12, 22.12], [4.27, 3.02, 7.07], [6.41, 6.04, 7.06], [4.28, 0.01, 10.08], [6.4, 3.02, 10.08], [4.27, 3.02, 13.11], [6.41, 0.0, 13.11], [4.27, 0.0, 16.13], [6.41, 3.02, 16.13], [4.28, 3.03, 19.16], [6.41, 0.0, 19.32], [4.35, 12.08, 22.32], [6.38, 3.3, 22.45], [4.27, 9.06, 7.07], [6.41, 12.08, 7.06], [4.28, 6.05, 10.08], [6.4, 9.06, 10.08], [4.27, 9.06, 13.11], [6.41, 6.04, 13.11], [4.27, 6.04, 16.13], [6.41, 9.06, 16.13], [4.29, 9.06, 19.17], [6.39, 6.05, 19.12], [4.18, 6.05, 22.06], [6.38, 8.79, 22.45], [2.03, 10.09, 43.34], [8.13, 8.07, 43.34], [3.76, 8.07, 42.96], [5.67, 10.09, 42.98], [3.87, 8.07, 40.31], [1.45, 10.09, 40.23], [5.78, 10.08, 40.23], [7.62, 8.07, 40.05], [5.74, 10.09, 37.46], [3.34, 8.07, 37.27], [7.62, 8.07, 37.27], [0.94, 10.07, 37.08], [7.6, 8.08, 34.52], [5.2, 10.08, 34.32], [0.93, 10.08, 34.32], [2.79, 8.06, 34.13], [0.91, 10.09, 31.57], [7.05, 8.07, 31.38], [2.78, 8.07, 31.38], [4.65, 10.07, 31.18], [2.76, 8.05, 28.6], [0.37, 10.05, 28.46], [4.61, 10.04, 28.43], [6.49, 8.06, 28.21], [4.69, 10.16, 25.69], [2.25, 8.15, 25.29], [6.58, 8.13, 25.46], [8.36, 10.15, 25.4], [2.03, 2.03, 43.34], [8.13, 0.02, 43.34], [3.76, 0.02, 42.96], [5.67, 2.03, 42.98], [3.87, 0.02, 40.31], [1.45, 2.03, 40.23], [5.78, 2.03, 40.23], [7.62, 0.02, 40.05], [5.74, 2.04, 37.46], [3.34, 0.02, 37.27], [7.62, 0.01, 37.27], [0.94, 2.02, 37.08], [7.6, 0.02, 34.52], [5.2, 2.03, 34.32], [0.93, 2.03, 34.32], [2.79, 0.01, 34.13], [0.91, 2.04, 31.57], [7.05, 0.02, 31.38], [2.78, 0.01, 31.38], [4.65, 2.02, 31.18], [2.76, 0.01, 28.64], [0.37, 2.06, 28.47], [4.6, 2.06, 28.43], [6.49, 0.01, 28.46], [4.69, 1.94, 25.68], [2.23, 0.01, 25.6], [6.62, 0.01, 25.88], [8.37, 1.95, 25.4], [2.03, 6.06, 43.34], [8.13, 4.05, 43.34], [3.76, 4.04, 42.96], [5.67, 6.06, 42.98], [3.87, 4.05, 40.31], [1.45, 6.06, 40.23], [5.78, 6.06, 40.23], [7.62, 4.05, 40.05], [5.74, 6.06, 37.46], [3.34, 4.04, 37.27], [7.62, 4.04, 37.27], [0.94, 6.05, 37.08], [7.6, 4.05, 34.52], [5.2, 6.06, 34.32], [0.93, 6.05, 34.32], [2.79, 4.03, 34.13], [0.91, 6.06, 31.57], [7.05, 4.04, 31.38], [2.78, 4.04, 31.38], [4.65, 6.05, 31.18], [2.76, 4.05, 28.59], [0.36, 6.05, 28.35], [4.63, 6.05, 28.36], [6.49, 4.04, 28.21], [4.68, 6.05, 25.56], [2.25, 3.95, 25.29], [6.58, 3.97, 25.45], [8.33, 6.05, 25.25]], "relaxed_positions_A": [[0.0, 3.02, 7.07], [2.13, 6.04, 7.06], [0.01, 0.01, 10.08], [2.13, 3.02, 10.08], [0.0, 3.02, 13.11], [2.14, 0.0, 13.11], [0.0, 0.0, 16.13], [2.14, 3.02, 16.13], [0.01, 3.01, 19.19], [2.16, 0.0, 19.17], [0.04, 0.01, 22.28], [2.19, 2.98, 22.09], [0.0, 9.06, 7.07], [2.13, 12.08, 7.06], [0.01, 6.05, 10.08], [2.13, 9.06, 10.08], [0.0, 9.06, 13.11], [2.14, 6.04, 13.11], [0.0, 6.04, 16.13], [2.14, 9.06, 16.13], [0.01, 9.07, 19.19], [2.16, 6.04, 19.03], [0.09, 6.05, 21.93], [2.19, 9.11, 22.09], [4.27, 3.02, 7.07], [6.41, 6.04, 7.06], [4.28, 0.01, 10.08], [6.4, 3.02, 10.08], [4.27, 3.02, 13.11], [6.41, 0.0, 13.11], [4.27, 0.0, 16.13], [6.41, 3.02, 16.13], [4.29, 3.02, 19.17], [6.42, 0.0, 19.29], [4.35, 12.08, 22.33], [6.38, 3.3, 22.43], [4.27, 9.06, 7.07], [6.41, 12.08, 7.06], [4.28, 6.05, 10.08], [6.4, 9.06, 10.08], [4.27, 9.06, 13.11], [6.41, 6.04, 13.11], [4.27, 6.04, 16.13], [6.41, 9.06, 16.13], [4.29, 9.07, 19.18], [6.39, 6.04, 19.1], [4.18, 6.05, 22.07], [6.37, 8.79, 22.43], [2.04, 10.08, 43.32], [8.13, 8.07, 43.32], [3.77, 8.07, 42.93], [5.68, 10.09, 42.96], [3.88, 8.07, 40.29], [1.46, 10.09, 40.21], [5.79, 10.08, 40.21], [7.63, 8.07, 40.02], [5.75, 10.09, 37.44], [3.35, 8.07, 37.25], [7.62, 8.07, 37.25], [0.95, 10.07, 37.05], [7.6, 8.08, 34.49], [5.2, 10.08, 34.3], [0.93, 10.08, 34.3], [2.8, 8.06, 34.11], [0.91, 10.09, 31.55], [7.05, 8.07, 31.35], [2.78, 8.07, 31.35], [4.65, 10.07, 31.16], [2.76, 8.05, 28.57], [0.37, 10.04, 28.46], [4.59, 10.05, 28.42], [6.48, 8.06, 28.19], [4.68, 10.16, 25.67], [2.24, 8.15, 25.29], [6.57, 8.14, 25.46], [8.35, 10.15, 25.38], [2.04, 2.03, 43.32], [8.13, 0.02, 43.32], [3.77, 0.02, 42.93], [5.68, 2.03, 42.96], [3.88, 0.02, 40.29], [1.46, 2.03, 40.21], [5.79, 2.03, 40.21], [7.63, 0.02, 40.02], [5.75, 2.04, 37.44], [3.35, 0.02, 37.25], [7.62, 0.01, 37.25], [0.95, 2.02, 37.05], [7.6, 0.02, 34.49], [5.2, 2.03, 34.3], [0.93, 2.03, 34.3], [2.8, 0.01, 34.11], [0.91, 2.04, 31.55], [7.05, 0.02, 31.35], [2.78, 0.01, 31.35], [4.65, 2.02, 31.16], [2.76, 0.01, 28.62], [0.37, 2.06, 28.46], [4.59, 2.06, 28.42], [6.49, 0.01, 28.43], [4.68, 1.94, 25.67], [2.23, 0.01, 25.6], [6.6, 0.01, 25.88], [8.36, 1.95, 25.38], [2.04, 6.06, 43.32], [8.13, 4.05, 43.32], [3.77, 4.04, 42.93], [5.68, 6.06, 42.96], [3.88, 4.04, 40.29], [1.46, 6.06, 40.21], [5.79, 6.06, 40.21], [7.63, 4.04, 40.02], [5.75, 6.06, 37.44], [3.35, 4.04, 37.25], [7.62, 4.04, 37.25], [0.95, 6.05, 37.05], [7.6, 4.05, 34.49], [5.2, 6.06, 34.3], [0.93, 6.05, 34.3], [2.8, 4.03, 34.11], [0.91, 6.06, 31.55], [7.05, 4.04, 31.35], [2.78, 4.04, 31.35], [4.65, 6.05, 31.16], [2.76, 4.05, 28.57], [0.36, 6.05, 28.34], [4.62, 6.05, 28.34], [6.48, 4.04, 28.19], [4.67, 6.05, 25.55], [2.24, 3.95, 25.29], [6.57, 3.97, 25.47], [8.31, 6.05, 25.23]], "largest_force_eV_per_A": 0.052}, "run_times": ["structure search with the learned potential PET-MAD and D3 (132 atoms): 233 s on 16 vCPUs (AMD EPYC).", "r²SCAN+rVV10 potentials and edges of a bulk crystal in our DFT code, 2 runs (2 to 4 atoms): 4 to 7 s each on 16 vCPUs (AMD EPYC, Intel Xeon).", "HSE06 band edges of a bulk crystal in our DFT code (2 atoms): 6 s on 16 vCPUs (AMD EPYC).", "HSE06 band edges of a bulk crystal in our DFT code (4 atoms): 57 s on 16 vCPUs (AMD EPYC).", "r²SCAN+rVV10 relaxation of a slab in our DFT code, 3 runs (48 to 132 atoms): 47 to 212 s each on 16 vCPUs (AMD EPYC, Intel Xeon).", "r²SCAN+rVV10 single point of a slab in our DFT code, 3 runs (48 to 132 atoms): 33 to 154 s each on 16 vCPUs (AMD EPYC, Intel Xeon)."]}